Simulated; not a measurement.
{"formula": "Ra3P4", "space_group": "Fdd2", "property": "Bader charges", "method": {"name": "r²SCAN+rVV10, with Bader's analysis of the density", "program": "our DFT code", "known_error": "In our tests on over 100 crystals, our DFT code's and VASP's mean charges of an element differed by 0.01 e in the median, and by about 0.3 e at most, in perchlorates, where our DFT code's match a calculation with all the electrons."}, "notes": ["Sites are numbered by element in the order of the structure's list, and are given only where an element's atoms differ by 0.05 e or more.", "A Bader charge is not an oxidation state: in a salt it's usually smaller, and in an alloy it also counts how the atoms share the space.", "Our own script averages the atoms' charges, and gives any maximum of the density on a bond between two like atoms of a non-metal or metalloid to those atoms.", "The values leave out spin–orbit coupling.", "The remaining notes are on the crystal's structure and ground state.", "Nearly all the compounds of Ra from which the hull is built are copies of like elements' compounds, so a missing competing phase is likelier than usual."], "caution": "The crystal's structure or ground state is in some doubt; see the notes after the results.", "structure": {"cell": {"a": 15.193, "b": 18.567, "c": 6.394}, "sites": [["Ra", "8a", 0, 0, 0], ["Ra", "16b", 0.0074, 0.1704, 0.4881], ["P", "16b", 0.0757, 0.4964, 0.0076], ["P", "16b", 0.1, 0.1727, 0.9728]], "relaxed_in": "r²SCAN+rVV10", "starting_structure": "a guess, made by putting other elements into another crystal's structure, with its cell estimated from like compounds, by learned potentials and a fit to DFT's volumes"}, "values": {"mean_charges_e": {"Ra": 1.36, "P": -1.02}, "charges_of_unlike_sites_e": {"P1": -0.82, "P2": -1.22}, "mean_basin_volumes_Å3": {"Ra": 32.7, "P": 31.8}}, "ground_state": {"method": "r²SCAN+rVV10", "program": "our DFT code", "energy_above_hull_meV_per_atom": 0, "magnetic_order": "none"}, "notes_on_the_results": {"notes": ["The remaining notes are on the crystal's structure and ground state.", "At its size, the gap in r²SCAN+rVV10 is typically 20 to 40% too narrow, by our tests, and can be under half the real one."]}, "run_times": {"this_property": ["Our DFT code, r²SCAN+rVV10 single point with Bader charges (14 atoms, 96 k-points): 2.7 min on 4 vCPUs (Intel Xeon)."]}}